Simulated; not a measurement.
{"material": "I-43d Bi₄Ge₃O₁₂(100) on I-42m Cu₂WS₄(001)", "family": "junctions of semiconductors and insulators", "design": {"substrate": "Cu2WS4", "film": "Bi4Ge3O12", "fit": 1}, "method": "One abrupt interface between two stoichiometric slabs in vacuum, at 0 K, with the film strained to the substrate. Indices are on the axes of each space group's standard setting. Each crystal was relaxed beforehand in r²SCAN+rVV10 in VASP. The learned potential PET-MAD ranked its faces and endings, and with D3 chose the arrangement, and but for magnetic metals and some other magnets set the film's thinning and inner displacements and each slab's far face, which DFT holds as they are. r²SCAN+rVV10 in our DFT code (PAW, 480 eV, dipole correction) relaxed up to 6 Å on each side of the interface, and the same atoms of each slab alone, for up to three pairs of endings. The values are those of the pair with the highest work of separation less the cost of its two cuts, which is the potential's less what the bare slabs gain in DFT. Band edges are those of the unstrained bulk crystals in HSE06, plus any spin–orbit shift, lined up by the atoms' potentials in each slab's middle, and followed to the interface along any field there. The spin–orbit shifts of Bi₄Ge₃O₁₂ are HSE06's own, on that build. They're how far the whole zone's edges move, against the mean potential, when the coupling is turned on. The spin–orbit shifts of Cu₂WS₄ are from r²SCAN in VASP.", "check_against_measurements": {"summary": "The valence offsets were compared with published measurements on 103 pairs, whatever face was measured, and the conduction offsets on 40, many of them derived from measured gaps. They were 0.91 and 0.93 eV off (root mean square). Half of the valence offsets were within 0.38 eV, but 19 missed by over 1 eV, and the worst by 3.9 eV. Sorted afterwards, those with a face that is said to be made neutral by a partly filled plane, or with a warning of a field, did no better than predicting no change, and those with a gap of over 6 eV were about 1.2 eV off. The work and the dipole are unchecked. About a fifth of the library was added after this comparison: most of its magnets, ordered alloys and semimetals, every crystal of over 24 atoms, and those with Pr, Nd or a noble gas.", "properties": {"valence offset": {"bar": "missed, with a mean error in a change of 0.92 eV, against a bar of 0.35 and 1.76 for predicting no change", "least_change_taken_as_resolved": "0.95 eV"}, "conduction offset": {"bar": "missed, with a mean error in a change of 0.70 eV, against a bar of 0.35 and 1.42 for predicting no change", "least_change_taken_as_resolved": "0.95 eV"}}}, "known_limit": "Our DFT code often warns that a k-mesh, which is shifted off Γ, lacks the crystal's symmetry. For 107 bulk crystals with that warning, the HSE06 gaps were within 0.1 eV of VASP's. Its effect on the slabs is untested.", "warnings": ["Only those faces of Bi₄Ge₃O₁₂ that have small cells were tried, so it may have one of lower energy.", "Nothing tests how far the two crystals would react in time, or whether this interface could be grown. Other faces, endings or oxygen contents can give very different values."], "caution": "Some of these results are doubtful; see the notes after them.", "substrate": {"formula": "Cu2WS4", "space_group": "I-42m", "lattice_lengths_A": [5.397, 5.397, 10.104], "face": "(001)", "cells_in_the_ending": 1, "outer_planes_before_relaxing": "S₂, Cu₂W at 1.3 Å, S₂ at 2.6 Å", "on_the_relaxed_bare_face": "each element's outermost atom lies at a depth of 0.0 Å for S, 1.3 Å for W and 1.3 Å for Cu", "hse06_gap_eV": 2.3, "r2scan_rvv10_gap_without_spin_orbit_coupling_eV": 1.61, "spin_orbit_coupling_included": true, "bare_ionisation_energy_eV": 6.33, "bare_electron_affinity_eV": 4.02}, "film": {"formula": "Bi4Ge3O12", "space_group": "I-43d", "lattice_lengths_A": [10.468, 10.468, 10.468], "face": "(100)", "cells_in_the_ending": 1, "outer_planes_before_relaxing": "O, Ge at 1.3 Å, O₂ at 1.7 Å, Bi₂O₂ at 2.1 Å (the cut goes through a plane of GeO₄, and leaves it partly filled, with O)", "on_the_relaxed_bare_face": "each element's outermost atom lies at a depth of 0.0 Å for O, 1.2 Å for Ge and 1.4 Å for Bi", "note": "The lattice lengths are the unstrained crystal's, and the bare levels the strained film's.", "hse06_gap_eV": 4.44, "r2scan_rvv10_gap_without_spin_orbit_coupling_eV": 4.15, "spin_orbit_coupling_included": true, "bare_ionisation_energy_eV": null, "bare_electron_affinity_eV": null}, "fit": "1 cell of Bi₄Ge₃O₁₂(100) on 4 of Cu₂WS₄(001), with [001] along [100], in 116.5 Å² and 245 atoms; the film is strained by +3.1% and +3.1% in the plane and −1.1% along its normal", "values": {"valence_offset_eV": -1.72, "conduction_offset_eV": 0.42, "work_of_separation_J_per_m2": 0.26, "shortest_distance_across_A": 1.94, "interface_dipole_eV": null, "alignment": "straddling (type I), with the lower conduction edge in Cu₂WS₄ and the higher valence edge in Cu₂WS₄"}, "standard_errors": {}, "definitions": {"valence_offset_eV": "The film's valence edge less the substrate's.", "conduction_offset_eV": "The film's conduction edge less the substrate's.", "work_of_separation_J_per_m2": "The energy to part the interface into two relaxed slabs, with the film still strained.", "shortest_distance_across_A": "The shortest distance between an atom of the substrate and one of the film.", "interface_dipole_eV": "How far joining raises the film's levels against the substrate's, from where a common vacuum level puts them."}, "search": ["the learned potential PET-MAD, with D3's dispersion, relaxed 32 placings, and has a work of separation of 0.36 J/m² for this one", "Cu₂WS₄ ends, before relaxing and in one cell of its face, in S₂, Cu₂W at 1.3 Å, S₂ at 2.6 Å", "Bi₄Ge₃O₁₂ ends, before relaxing and in one cell of its face, in O, Ge at 1.3 Å, O₂ at 1.7 Å, Bi₂O₂ at 2.1 Å (the cut goes through a plane of GeO₄, and leaves it partly filled, with O)"], "other_endings": [], "bonding": "shortest distance across 1.94 Å (O–W, the film's atom first); contacts within 1.17 times their covalent radii and 0.7 Å of both atoms' shortest: O–W 0.9 per nm² at 1.94 Å, Ge–S 0.9 per nm² at 2.15 Å", "structure": {"cell_A": [[10.795, 0.0, 0.0], [0.0, 10.795, 0.0], [0.0, 0.0, 53.76]], "symbols": "S S Cu Cu W S S S S Cu Cu W S S S S Cu Cu W S S S S Cu Cu W S S S S Cu Cu W S S S S Cu Cu W S S S S Cu Cu W S S S S Cu Cu W S S S S Cu Cu W S S S S Cu Cu W S S S S Cu Cu W S S S S Cu Cu W S S S S Cu Cu W S S S S Cu Cu W S S S S Cu Cu W S S S S Cu Cu W S S O Ge O O O O Bi Bi Ge O O O Bi Bi O O O O Ge Ge O O O O Bi Bi Ge O O O O Bi Bi O O O O Ge Ge O O O O Bi Bi Ge O O O O Bi Bi O O O O Ge Ge O O O O Bi Bi Ge O O O O Bi Bi O O O O Ge Ge O O O O Bi Bi Ge O O O O Bi Bi O O O O Ge Ge O O O O Bi Bi Ge O O O O Bi Bi O O O O Ge Ge O O O O Bi Bi Ge O O O Bi Bi O O O O Ge O", "substrate_atoms": 112, "positions_from_the_learned_potential_A": [[3.99, 3.99, 7.34], [1.41, 1.41, 7.34], [0.0, 2.69, 8.64], [2.7, 0.0, 8.64], [2.7, 2.7, 8.63], [1.41, 3.98, 9.92], [3.98, 1.41, 9.92], [1.29, 1.29, 12.46], [4.11, 4.11, 12.46], [2.7, 0.0, 13.75], [0.0, 2.7, 13.75], [0.0, 0.0, 13.75], [4.11, 1.29, 15.03], [1.29, 4.11, 15.03], [3.99, 3.99, 17.51], [1.41, 1.41, 17.51], [0.0, 2.7, 18.8], [2.7, 0.0, 18.8], [2.7, 2.7, 18.8], [1.41, 3.99, 20.09], [3.99, 1.41, 20.09], [1.33, 1.32, 22.47], [4.06, 4.0, 22.77], [2.68, 0.01, 23.81], [0.02, 2.74, 23.73], [0.02, 0.05, 23.74], [3.69, 1.46, 25.15], [1.19, 4.11, 25.16], [3.99, 9.38, 7.34], [1.41, 6.81, 7.34], [0.0, 8.09, 8.64], [2.7, 5.4, 8.64], [2.7, 8.1, 8.63], [1.41, 9.38, 9.92], [3.98, 6.81, 9.92], [1.29, 6.69, 12.46], [4.11, 9.51, 12.46], [2.7, 5.4, 13.75], [0.0, 8.1, 13.75], [0.0, 5.4, 13.75], [4.11, 6.69, 15.03], [1.29, 9.51, 15.03], [3.99, 9.38, 17.51], [1.41, 6.81, 17.51], [0.0, 8.1, 18.8], [2.7, 5.4, 18.8], [2.7, 8.1, 18.8], [1.41, 9.38, 20.09], [3.99, 6.81, 20.09], [1.34, 6.7, 22.61], [4.2, 9.5, 22.83], [2.67, 5.39, 23.97], [10.78, 8.14, 23.81], [10.78, 5.43, 23.84], [4.08, 6.64, 25.32], [1.22, 9.57, 25.12], [9.39, 3.99, 7.34], [6.8, 1.41, 7.34], [5.4, 2.69, 8.64], [8.09, 0.0, 8.64], [8.1, 2.7, 8.63], [6.81, 3.98, 9.92], [9.38, 1.41, 9.92], [6.69, 1.29, 12.46], [9.51, 4.11, 12.46], [8.1, 0.0, 13.75], [5.4, 2.7, 13.75], [5.4, 0.0, 13.75], [9.51, 1.29, 15.03], [6.69, 4.11, 15.03], [9.38, 3.99, 17.51], [6.81, 1.41, 17.51], [5.4, 2.7, 18.8], [8.1, 0.0, 18.8], [8.1, 2.7, 18.8], [6.81, 3.99, 20.09], [9.38, 1.41, 20.09], [6.51, 1.25, 22.85], [9.5, 4.18, 22.5], [8.14, 0.0, 23.7], [5.38, 2.68, 24.15], [5.37, 10.75, 24.3], [9.47, 1.36, 24.98], [6.75, 4.13, 25.27], [9.39, 9.38, 7.34], [6.8, 6.81, 7.34], [5.4, 8.09, 8.64], [8.09, 5.4, 8.64], [8.1, 8.1, 8.63], [6.81, 9.38, 9.92], [9.38, 6.81, 9.92], [6.69, 6.69, 12.46], [9.51, 9.51, 12.46], [8.1, 5.4, 13.75], [5.4, 8.1, 13.75], [5.4, 5.4, 13.75], [9.51, 6.69, 15.03], [6.69, 9.51, 15.03], [9.38, 9.38, 17.51], [6.81, 6.81, 17.51], [5.4, 8.1, 18.8], [8.1, 5.4, 18.8], [8.1, 8.1, 18.8], [6.81, 9.38, 20.09], [9.38, 6.81, 20.09], [6.53, 6.53, 22.55], [9.61, 9.57, 22.39], [8.07, 5.4, 23.84], [5.34, 7.97, 23.94], [5.36, 5.33, 24.0], [9.5, 6.71, 25.13], [7.23, 8.98, 24.68], [0.31, 10.22, 46.42], [0.41, 10.32, 44.8], [9.82, 7.53, 43.93], [7.03, 5.86, 44.21], [7.95, 1.44, 42.8], [10.35, 0.6, 43.74], [7.79, 10.16, 43.52], [9.71, 2.76, 43.72], [8.43, 6.54, 43.42], [1.33, 9.37, 43.66], [1.0, 3.23, 43.6], [5.72, 10.27, 43.22], [0.89, 7.43, 42.86], [5.18, 5.97, 42.76], [3.24, 4.97, 43.04], [4.02, 7.85, 42.82], [7.57, 7.85, 42.53], [9.29, 5.14, 42.7], [4.74, 9.3, 42.17], [2.08, 3.84, 42.38], [8.29, 10.18, 41.48], [9.81, 2.59, 41.59], [3.68, 10.55, 41.49], [2.83, 2.44, 41.56], [4.99, 1.95, 41.35], [1.52, 0.25, 41.37], [8.69, 1.15, 41.08], [5.64, 8.72, 40.75], [1.13, 4.69, 41.1], [1.27, 8.81, 41.02], [5.24, 4.12, 40.98], [9.77, 4.7, 40.64], [7.74, 8.22, 40.4], [10.28, 6.95, 40.72], [7.13, 6.04, 40.54], [7.34, 1.77, 40.1], [10.1, 0.53, 40.06], [5.97, 5.06, 39.68], [0.62, 7.84, 39.69], [4.6, 1.86, 39.27], [1.98, 0.27, 39.26], [1.93, 6.9, 38.98], [4.66, 6.01, 38.97], [2.32, 4.74, 38.81], [4.26, 8.18, 38.81], [3.29, 1.06, 38.39], [6.79, 4.18, 38.41], [10.59, 8.73, 38.42], [6.41, 8.36, 38.36], [0.17, 4.55, 38.37], [6.97, 2.02, 37.98], [10.41, 0.09, 37.98], [8.25, 10.49, 37.79], [9.13, 2.42, 37.8], [2.49, 2.37, 37.52], [4.08, 10.55, 37.52], [10.03, 3.77, 37.1], [7.34, 9.14, 37.09], [2.63, 5.09, 36.7], [3.95, 7.82, 36.7], [9.08, 5.04, 36.36], [8.3, 7.87, 36.36], [10.43, 7.41, 36.2], [6.95, 5.5, 36.2], [3.29, 6.45, 35.8], [0.21, 3.08, 35.8], [6.37, 9.82, 35.79], [6.65, 3.38, 35.81], [10.72, 9.53, 35.8], [4.24, 10.12, 35.41], [2.33, 2.79, 35.4], [4.7, 1.44, 35.25], [1.88, 0.67, 35.23], [1.93, 7.11, 34.91], [4.66, 5.79, 34.91], [0.6, 10.5, 34.5], [5.98, 2.4, 34.51], [9.99, 7.25, 34.09], [7.38, 5.66, 34.08], [7.32, 1.5, 33.81], [10.05, 0.61, 33.8], [7.72, 10.13, 33.63], [9.66, 2.78, 33.63], [8.69, 6.46, 33.21], [1.39, 9.57, 33.23], [5.19, 3.33, 33.24], [1.01, 2.96, 33.19], [5.56, 9.95, 33.19], [1.57, 7.42, 32.8], [5.02, 5.49, 32.8], [2.85, 5.09, 32.62], [3.73, 7.82, 32.63], [7.97, 7.85, 32.37], [9.46, 5.14, 32.33], [4.62, 9.18, 31.94], [1.91, 3.75, 31.95], [8.07, 10.49, 31.5], [9.35, 2.45, 31.47], [3.73, 10.46, 31.14], [2.84, 2.6, 31.02], [5.02, 1.98, 31.06], [1.53, 0.01, 31.02], [8.76, 1.1, 30.48], [5.59, 8.47, 30.59], [0.97, 4.56, 30.66], [1.55, 8.69, 30.46], [5.31, 4.18, 30.64], [9.5, 4.78, 30.25], [8.06, 8.34, 30.32], [10.06, 7.01, 30.15], [7.47, 6.1, 30.32], [7.01, 1.49, 29.97], [10.11, 10.72, 30.0], [6.25, 5.14, 29.5], [0.6, 7.79, 29.25], [4.58, 1.92, 28.91], [1.91, 0.52, 28.9], [1.7, 6.6, 28.54], [4.96, 6.13, 28.78], [2.69, 4.83, 29.22], [4.57, 8.17, 28.7], [2.99, 1.73, 28.21], [7.24, 4.17, 28.48], [10.65, 8.77, 28.05], [6.46, 8.36, 27.86], [7.2, 2.07, 27.94], [10.45, 0.12, 27.87], [8.19, 10.51, 27.64], [9.18, 1.95, 28.79], [2.14, 3.24, 27.94], [3.27, 0.92, 26.64], [6.99, 9.62, 26.77], [5.67, 10.7, 26.28]], "relaxed_positions_A": [[3.99, 3.99, 7.34], [1.41, 1.41, 7.34], [0.0, 2.69, 8.64], [2.7, 0.0, 8.64], [2.7, 2.7, 8.63], [1.41, 3.98, 9.92], [3.98, 1.41, 9.92], [1.29, 1.29, 12.46], [4.11, 4.11, 12.46], [2.7, 0.0, 13.75], [0.0, 2.7, 13.75], [0.0, 0.0, 13.75], [4.11, 1.29, 15.03], [1.29, 4.11, 15.03], [3.99, 3.99, 17.51], [1.41, 1.41, 17.51], [0.0, 2.7, 18.8], [2.7, 0.0, 18.8], [2.7, 2.7, 18.8], [1.41, 3.99, 20.09], [3.99, 1.41, 20.09], [1.35, 1.19, 22.42], [4.27, 4.19, 22.44], [2.72, 0.05, 23.84], [0.1, 2.64, 23.68], [0.07, -0.06, 23.76], [3.89, 1.69, 24.89], [1.45, 3.98, 24.98], [3.99, 9.38, 7.34], [1.41, 6.81, 7.34], [0.0, 8.09, 8.64], [2.7, 5.4, 8.64], [2.7, 8.1, 8.63], [1.41, 9.38, 9.92], [3.98, 6.81, 9.92], [1.29, 6.69, 12.46], [4.11, 9.51, 12.46], [2.7, 5.4, 13.75], [0.0, 8.1, 13.75], [0.0, 5.4, 13.75], [4.11, 6.69, 15.03], [1.29, 9.51, 15.03], [3.99, 9.38, 17.51], [1.41, 6.81, 17.51], [0.0, 8.1, 18.8], [2.7, 5.4, 18.8], [2.7, 8.1, 18.8], [1.41, 9.38, 20.09], [3.99, 6.81, 20.09], [1.46, 6.69, 22.53], [4.3, 9.48, 23.0], [2.86, 5.39, 23.8], [10.91, 8.03, 23.83], [10.97, 5.32, 23.75], [4.26, 6.58, 25.21], [1.3, 9.49, 25.13], [9.39, 3.99, 7.34], [6.8, 1.41, 7.34], [5.4, 2.69, 8.64], [8.09, 0.0, 8.64], [8.1, 2.7, 8.63], [6.81, 3.98, 9.92], [9.38, 1.41, 9.92], [6.69, 1.29, 12.46], [9.51, 4.11, 12.46], [8.1, 0.0, 13.75], [5.4, 2.7, 13.75], [5.4, 0.0, 13.75], [9.51, 1.29, 15.03], [6.69, 4.11, 15.03], [9.38, 3.99, 17.51], [6.81, 1.41, 17.51], [5.4, 2.7, 18.8], [8.1, 0.0, 18.8], [8.1, 2.7, 18.8], [6.81, 3.99, 20.09], [9.38, 1.41, 20.09], [6.75, 1.08, 22.77], [9.63, 4.1, 22.44], [8.18, -0.23, 23.85], [5.5, 2.73, 23.64], [5.37, 10.96, 24.32], [9.56, 1.28, 24.99], [6.86, 4.03, 25.04], [9.39, 9.38, 7.34], [6.8, 6.81, 7.34], [5.4, 8.09, 8.64], [8.09, 5.4, 8.64], [8.1, 8.1, 8.63], [6.81, 9.38, 9.92], [9.38, 6.81, 9.92], [6.69, 6.69, 12.46], [9.51, 9.51, 12.46], [8.1, 5.4, 13.75], [5.4, 8.1, 13.75], [5.4, 5.4, 13.75], [9.51, 6.69, 15.03], [6.69, 9.51, 15.03], [9.38, 9.38, 17.51], [6.81, 6.81, 17.51], [5.4, 8.1, 18.8], [8.1, 5.4, 18.8], [8.1, 8.1, 18.8], [6.81, 9.38, 20.09], [9.38, 6.81, 20.09], [6.81, 6.67, 22.56], [9.64, 9.41, 22.46], [8.27, 5.36, 23.79], [5.64, 8.05, 24.07], [5.55, 5.37, 23.84], [9.75, 6.52, 25.16], [7.6, 8.7, 25.0], [0.12, 10.24, 46.48], [0.21, 10.34, 44.86], [9.63, 7.55, 43.99], [6.84, 5.88, 44.27], [7.76, 1.46, 42.86], [10.16, 0.62, 43.8], [7.6, 10.19, 43.58], [9.52, 2.78, 43.78], [8.23, 6.56, 43.48], [1.13, 9.39, 43.72], [0.81, 3.25, 43.66], [5.53, 10.29, 43.28], [0.7, 7.46, 42.92], [4.99, 5.99, 42.82], [3.05, 4.99, 43.1], [3.83, 7.87, 42.87], [7.38, 7.87, 42.59], [9.1, 5.16, 42.76], [4.54, 9.33, 42.23], [1.88, 3.86, 42.44], [8.09, 10.2, 41.54], [9.62, 2.61, 41.64], [3.49, 10.57, 41.55], [2.64, 2.47, 41.62], [4.79, 1.97, 41.41], [1.33, 0.27, 41.42], [8.5, 1.17, 41.14], [5.44, 8.74, 40.81], [0.93, 4.71, 41.16], [1.07, 8.83, 41.08], [5.05, 4.14, 41.03], [9.57, 4.72, 40.7], [7.54, 8.24, 40.46], [10.09, 6.97, 40.78], [6.93, 6.06, 40.6], [7.14, 1.79, 40.16], [9.9, 0.55, 40.12], [5.78, 5.08, 39.74], [0.42, 7.86, 39.74], [4.4, 1.88, 39.33], [1.79, 0.29, 39.32], [1.73, 6.92, 39.04], [4.46, 6.03, 39.03], [2.13, 4.76, 38.87], [4.07, 8.2, 38.87], [3.09, 1.09, 38.45], [6.59, 4.2, 38.47], [10.4, 8.75, 38.48], [6.22, 8.38, 38.42], [-0.03, 4.58, 38.43], [6.77, 2.04, 38.04], [10.22, 0.11, 38.03], [8.05, 10.51, 37.85], [8.94, 2.44, 37.86], [2.29, 2.39, 37.58], [3.89, 10.58, 37.58], [9.84, 3.79, 37.16], [7.15, 9.17, 37.15], [2.44, 5.11, 36.76], [3.76, 7.84, 36.76], [8.88, 5.06, 36.42], [8.11, 7.89, 36.41], [10.23, 7.44, 36.26], [6.76, 5.52, 36.26], [3.1, 6.47, 35.86], [0.01, 3.1, 35.86], [6.17, 9.84, 35.85], [6.46, 3.4, 35.87], [10.53, 9.56, 35.86], [4.05, 10.14, 35.47], [2.13, 2.82, 35.46], [4.51, 1.47, 35.31], [1.69, 0.69, 35.29], [1.73, 7.13, 34.97], [4.46, 5.82, 34.97], [0.41, 10.53, 34.56], [5.78, 2.43, 34.57], [9.8, 7.28, 34.15], [7.19, 5.69, 34.14], [7.13, 1.53, 33.87], [9.86, 0.64, 33.86], [7.52, 10.15, 33.69], [9.46, 2.8, 33.69], [8.49, 6.48, 33.27], [1.2, 9.59, 33.29], [5.0, 3.36, 33.3], [0.82, 2.98, 33.24], [5.37, 9.97, 33.25], [1.38, 7.44, 32.86], [4.82, 5.51, 32.86], [2.65, 5.11, 32.68], [3.54, 7.84, 32.69], [7.79, 7.87, 32.43], [9.27, 5.17, 32.39], [4.41, 9.22, 31.99], [1.72, 3.78, 32.01], [7.86, 10.53, 31.58], [9.17, 2.46, 31.56], [3.5, 10.51, 31.23], [2.67, 2.64, 31.11], [4.82, 1.99, 30.98], [1.3, 0.1, 31.16], [8.59, 1.12, 30.53], [5.38, 8.52, 30.65], [0.79, 4.59, 30.72], [1.35, 8.76, 30.61], [5.15, 4.22, 30.65], [9.36, 4.84, 30.3], [7.88, 8.4, 30.37], [9.91, 7.05, 30.18], [7.3, 6.16, 30.37], [6.87, 1.5, 29.95], [9.91, 10.72, 30.08], [6.1, 5.19, 29.52], [0.5, 7.84, 29.34], [4.32, 1.88, 28.9], [1.59, 0.7, 29.14], [1.66, 6.68, 28.71], [4.81, 6.19, 28.8], [2.59, 4.82, 29.32], [4.4, 8.24, 28.75], [2.72, 1.7, 28.14], [7.09, 4.22, 28.5], [10.65, 8.84, 28.08], [6.33, 8.51, 28.04], [7.17, 2.11, 27.95], [10.44, 0.18, 27.96], [8.1, 10.61, 27.77], [9.09, 2.05, 28.89], [1.99, 3.34, 28.01], [2.58, 0.83, 26.69], [7.02, 9.62, 26.85], [5.75, 10.71, 26.21]], "largest_force_eV_per_A": 0.066}, "notes_on_the_results": {"warnings": ["Bi₄Ge₃O₁₂'s bare levels, and so the dipole, are those of its partly filled plane, and may be far from a real surface's. So may the line-up, where the crystals hardly bond.", "The joined cell has rearranged, moving an atom of S in Cu₂WS₄ by 1.2 Å and an atom of O in Bi₄Ge₃O₁₂ by 1.8 Å, and another search could end elsewhere.", "Alone, the slab of Bi₄Ge₃O₁₂ has rearranged, moving an atom of O by 1.5 Å. Its bare levels are that slab's, and the work is measured against it.", "In the joined cell, through much of the slab of Bi₄Ge₃O₁₂, some distances between neighbours have changed by about 0.5 Å beyond any strain, so it may no longer have the structure that is named.", "The comparison with measurements had no search of the whole zone, and took every spin–orbit shift from r²SCAN, so it doesn't test how the edges of Bi₄Ge₃O₁₂ are found here."], "why_null": "Values of bare_ionisation_energy_eV, bare_electron_affinity_eV and interface_dipole_eV that aren't known to be sound are left out."}, "run_times": ["structure search with the learned potential PET-MAD and D3 (245 atoms): 872 s on 16 vCPUs (Intel Xeon).", "r²SCAN+rVV10 potentials and edges of a bulk crystal in our DFT code, 2 runs (7 to 38 atoms): 9 to 28 s each on 16 vCPUs (AMD EPYC).", "HSE06 band edges of a bulk crystal in our DFT code (7 atoms): 12 s on 16 vCPUs (AMD EPYC).", "HSE06 band edges of a bulk crystal in our DFT code (38 atoms): 45 s on 60 vCPUs (AMD EPYC).", "r²SCAN+rVV10 relaxation of a slab in our DFT code, 4 runs (112 to 245 atoms): 76 to 4,230 s each on 16 vCPUs (Intel Xeon).", "r²SCAN+rVV10 single point of a slab in our DFT code, 3 runs (112 to 245 atoms): 42 to 765 s each on 16 vCPUs (AMD EPYC, Intel Xeon).", "HSE06 band edges of Cu₂WS₄, at listed points and over the zone, in our DFT code (7 atoms): 15 s on 16 vCPUs (AMD EPYC).", "HSE06 band edges of Bi₄Ge₃O₁₂, at listed points and over the zone, in our DFT code (38 atoms): 43 s on 16 vCPUs (AMD EPYC).", "HSE06 band edges of Bi₄Ge₃O₁₂ over the zone, without and with spin–orbit coupling, each started from r²SCAN, in our DFT code (38 atoms): 4,048 s on 16 vCPUs (Intel Xeon)."]}